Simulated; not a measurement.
{"subject": "Diffusion of the Ti vacancy along the Σ5 (310)[001] symmetric tilt boundary of TiN (rock salt)", "series": ["Vacancies, alone or with a guest, diffusing along the Σ5 (310)[001] symmetric tilt boundary of TiN (rock salt), in which the moving element changes", "Diffusion of the Ti vacancy along grain boundaries of TiN (rock salt), in which the boundary changes"], "method": "Plane-wave PAW r²SCAN, at a cutoff of 510 eV, with no spin–orbit coupling, zero-point energy, tunnelling or entropy. The periodic cell has 152 sites and one defect, 7.9 Å from its images. Its size is fixed, as are the atoms at its second boundary, 13.4 Å away. The perfect crystal's cell has 128 sites, and meshes that are about as dense. A learned potential proposed the defect's forms and the hops between them, some of several atoms at once, within about 4.5 Å of the boundary. An optimiser of ours then relaxed on r²SCAN's forces the forms that might be lowest, and the forms and saddles of the lowest routes, aiming at 0.03 eV/Å, on 6 k-points and with a Gaussian smearing of 0.25 eV. Those runs had no spin. Each relaxed hop was traced from end to end, in steps that move no atom by more than about 1 Å, so a short one may have no points but its ends and its top. No frequencies were calculated. Each energy is a single point on 36 k-points, with a search for lower electronic states, extrapolated from a smearing of 0.15 eV. There the program solves a few k-points and interpolates to the rest, and the search's trials take a coarser mesh. The other methods are such single points on r²SCAN's deciding structures, on 36 k-points, scaled to their own volume of TiN: PBEsol (480 eV, lengths × 0.9931) and RPBE (480 eV, lengths × 1.01). Lengths, charges and moments are r²SCAN's. A route is a chain of hops that carries the defect on without end, at least partly along the named direction, and its migration barrier is its highest point over that defect's lowest form. Of the host's atoms only Ti was sent from site to site, so forms and routes with antisites weren't sought, though any that turned up count. They could raise or lower the barrier. The clean boundary has the crystal's composition, and a strongly bound defect may mean that a real one doesn't. Each migration barrier counts from the lowest state in its own cell, so where the boundary binds the mover it can have a higher one than the crystal and still carry more.", "known_errors": "In random cases without a gap, a second search, twice as hard and on another potential, changed the easiest direction's value by 0.03 eV on average (2% of the mean value), and by over 0.1 eV in 4 of 32, and the other direction's by 0.02 eV on average (1% of the mean value), and by over 0.1 eV in 3 of 32. In tests, mostly of metals' grain boundaries, a new search in a cell of about twice the area changed the easiest direction's value by 0.15 eV on average (8% of the mean value), and by over 0.1 eV in 7 of 12, and the other direction's by 0.13 eV on average (6% of the mean value), and by over 0.1 eV in 3 of 11. One ordered boundary or interface at 0 K isn't a real one, which is more disordered and has many routes.", "lab_check": "Too few measurements could be compared to pass or fail our migration barriers in conducting compounds. The mean error of r²SCAN was 1.56 eV for 3 loosely measured activation energies of guests in films of TiN (205% of their size, with all of ours too high). Such measurements disagree widely, and a film may have open gaps between its grains.", "clean_boundary": {"method": "r²SCAN", "crystal": "rock salt", "sigma": 5, "disorientation_deg": 36.87, "energy_J_m2": 1.994, "excess_volume_A": 0.64, "work_of_separation_J_m2": 2.0, "roomiest_hole_radius_A": 2.1, "roomiest_hole_radius_in_the_bulk_A": 1.83, "repeat_in_coincidence_cells": 1, "found_by": "A search of 609 trials on interatomic potentials, ranked by the learned PET-MAD, varied the grains' slide, the boundary's number of atoms and its repeat, at the crystal's composition. r²SCAN relaxed the lowest candidates, and this is the lowest of those that ended soundly, or the simplest that ties with it. Another form lies within 3% of its energy."}, "in_the_perfect_crystal": [{"defect": "the Ti vacancy", "searched": {"PET-MAD": {"starts": 5, "forms": 1, "paths": 2}, "r²SCAN": {"forms": 1, "paths": 1, "further_tops_looked_at": 1}}, "forms": [{"form": "A", "emptiest_Ti_site_before_it_was_emptied": {"neighbours_A": {"N": [2.12, 2.12, 2.12, 2.12, 2.12, 2.12]}, "next_atom_beyond_those_A": 2.99, "Voronoi_volume_A3": 9.5}, "nearest_atom_to_that_site_now_A": 2.18, "over_the_lowest_form_eV": {"r²SCAN": 0.0}}], "main_hops": [{"hop": 1, "between_forms": ["A", "A"], "atoms_that_move_A": [["Ti", 2.84]], "Ti_at_the_top": {"neighbours_A": {"N": [1.86, 1.86, 2.13, 2.13]}, "next_atom_beyond_those_A": 2.47, "Voronoi_volume_A3": 10.8, "Bader_charge_e": 1.8}, "top_over_its_two_ends_eV": {"r²SCAN": [3.87, 3.87]}, "top_over_the_lowest_form_eV": {"r²SCAN": 3.87}}], "lowest_route_in_any_direction": {"hops_in_a_repeat": 1, "repeat_A": 3.0, "highest_hop": 1, "migration_barrier_eV": {"r²SCAN": 3.87, "PBEsol": 4.01, "RPBE": 3.53}}}], "at_the_boundary": [{"defect": "the Ti vacancy", "searched": {"PET-MAD": {"starts": 30, "forms": 8, "paths": 63}, "r²SCAN": {"forms": 8, "paths": 4, "further_tops_looked_at": 2}}, "forms": [{"form": "A", "emptiest_Ti_site_before_it_was_emptied": {"height_A": 2.15, "neighbours_A": {"N": [1.97, 2.09, 2.1, 2.12, 2.12]}, "next_atom_beyond_those_A": 2.86, "Voronoi_volume_A3": 10.8}, "nearest_atom_to_that_site_now_A": 2.0, "over_the_lowest_form_eV": {"r²SCAN": 0.0}}, {"form": "B", "emptiest_Ti_site_before_it_was_emptied": {"height_A": 0.69, "neighbours_A": {"N": [2.04, 2.08, 2.12, 2.12, 2.29]}, "next_atom_beyond_those_A": 2.88, "Voronoi_volume_A3": 11.5}, "nearest_atom_to_that_site_now_A": 2.09, "over_the_lowest_form_eV": {"r²SCAN": 0.1}}, {"form": "C", "emptiest_Ti_site_before_it_was_emptied": {"height_A": 3.29, "neighbours_A": {"N": [2.12, 2.12, 2.12, 2.13, 2.14, 2.25]}, "next_atom_beyond_those_A": 2.86, "Voronoi_volume_A3": 9.8}, "nearest_atom_to_that_site_now_A": 2.19, "over_the_lowest_form_eV": {"r²SCAN": 0.34}}, {"form": "D", "emptiest_Ti_site_before_it_was_emptied": {"height_A": 4.06, "neighbours_A": {"N": [2.06, 2.08, 2.12, 2.12, 2.12, 2.13]}, "next_atom_beyond_those_A": 2.92, "Voronoi_volume_A3": 9.3}, "nearest_atom_to_that_site_now_A": 2.1, "over_the_lowest_form_eV": {"r²SCAN": 0.47}}, {"form": "E", "emptiest_Ti_site_before_it_was_emptied": {"height_A": 2.58, "neighbours_A": {"N": [2.06, 2.06, 2.12, 2.12, 2.14, 2.18]}, "next_atom_beyond_those_A": 2.94, "Voronoi_volume_A3": 9.4}, "nearest_atom_to_that_site_now_A": 2.14, "over_the_lowest_form_eV": {"r²SCAN": 1.19}}, {"form": "F", "emptiest_Ti_site_before_it_was_emptied": {"height_A": 1.06, "neighbours_A": {"N": [2.05, 2.05, 2.12, 2.12, 2.24, 2.4]}, "next_atom_beyond_those_A": 2.94, "Voronoi_volume_A3": 10.3}, "nearest_atom_to_that_site_now_A": 2.15, "over_the_lowest_form_eV": {"r²SCAN": 1.28}}, {"form": "G", "emptiest_Ti_site_before_it_was_emptied": {"height_A": 0.69, "neighbours_A": {"N": [2.04, 2.08, 2.12, 2.12, 2.29]}, "next_atom_beyond_those_A": 2.88, "Voronoi_volume_A3": 11.5}, "nearest_atom_to_that_site_now_A": 1.77, "host_atoms_well_off_their_sites": 1, "over_the_lowest_form_eV": {"r²SCAN": 1.9}}, {"form": "H", "emptiest_Ti_site_before_it_was_emptied": {"height_A": 0.69, "neighbours_A": {"N": [2.04, 2.08, 2.12, 2.12, 2.29]}, "next_atom_beyond_those_A": 2.88, "Voronoi_volume_A3": 11.5}, "nearest_atom_to_that_site_now_A": 2.13, "host_atoms_well_off_their_sites": 1, "over_the_lowest_form_eV": {"r²SCAN": 3.21}}], "main_hops": [{"hop": 1, "between_forms": ["B", "A"], "atoms_that_move_A": [["Ti", 2.71]], "Ti_at_the_top": {"height_A": 1.14, "neighbours_A": {"N": [2.0, 2.03]}, "next_atom_beyond_those_A": 2.4, "Voronoi_volume_A3": 12.5, "Bader_charge_e": 1.78}, "top_over_its_two_ends_eV": {"r²SCAN": [1.79, 1.89]}, "top_over_the_lowest_form_eV": {"r²SCAN": 1.89}}, {"hop": 2, "between_forms": ["G", "A"], "atoms_that_move_A": [["Ti", 1.77]], "Ti_at_the_top": {"height_A": 0.94, "neighbours_A": {"N": [1.95, 1.97, 2.16, 2.28]}, "next_atom_beyond_those_A": 2.55, "Voronoi_volume_A3": 12.6, "Bader_charge_e": 1.72, "moment_muB": 0.38}, "top_over_its_two_ends_eV": {"r²SCAN": [-0.01, 1.89]}, "top_over_the_lowest_form_eV": {"r²SCAN": 1.89}}, {"hop": 3, "between_forms": ["B", "G"], "atoms_that_move_A": [["Ti", 1.66]], "Ti_at_the_top": {"height_A": 1.44, "neighbours_A": {"N": [1.94, 1.96]}, "next_atom_beyond_those_A": 2.46, "Voronoi_volume_A3": 12.1, "Bader_charge_e": 1.74}, "top_over_its_two_ends_eV": {"r²SCAN": [2.21, 0.41]}, "top_over_the_lowest_form_eV": {"r²SCAN": 2.31}}, {"hop": 4, "between_forms": ["B", "F"], "atoms_that_move_A": [["Ti", 2.79]], "Ti_at_the_top": {"height_A": 0.43, "neighbours_A": {"N": [1.9, 1.96]}, "next_atom_beyond_those_A": 2.27, "Voronoi_volume_A3": 13.3, "Bader_charge_e": 1.61}, "top_over_its_two_ends_eV": {"r²SCAN": [2.92, 1.73]}, "top_over_the_lowest_form_eV": {"r²SCAN": 3.01}}], "lowest_route_along_[001]": {"hops_in_a_repeat": 2, "repeat_A": {"[001]": 4.23, "[1-30]": 0.0}, "highest_hop": 4, "migration_barrier_eV": {"r²SCAN": 3.01, "PBEsol": 3.22, "RPBE": 2.73}}, "lowest_route_along_[1-30]": {"hops_in_a_repeat": 6, "repeat_A": {"[001]": 0.0, "[1-30]": 6.69}, "highest_hop": 3, "migration_barrier_eV": {"r²SCAN": 2.31, "PBEsol": 2.34, "RPBE": 2.11}}}], "result": {"in the perfect crystal": {"migration_barrier_eV": {"r²SCAN": 3.87, "PBEsol": 4.01, "RPBE": 3.53}}, "along [001]": {"migration_barrier_eV": {"r²SCAN": 3.01, "PBEsol": 3.22, "RPBE": 2.73}}, "along [1-30]": {"migration_barrier_eV": {"r²SCAN": 2.31, "PBEsol": 2.34, "RPBE": 2.11}}, "segregation_energy_eV_negative_if_bound": {"r²SCAN": -0.31, "PBEsol": -0.34, "RPBE": -0.28}, "easiest_top_over_the_lowest_state_in_the_perfect_crystal_eV": {"r²SCAN": 1.99, "PBEsol": 2.0, "RPBE": 1.83}, "easiest_direction_less_the_perfect_crystal_eV": {"r²SCAN": -1.56, "PBEsol": -1.67, "RPBE": -1.43}, "agreement": "The methods agree on the sign. In r²SCAN, PBEsol and RPBE the migration barrier is lower along the boundary. They span 0.24 eV, or 14% of the largest.", "with_the_segregation_energy_counted": {"about": "That difference plus the segregation energy is the change in the activation energy of the flux that this defect carries, while it's dilute and in equilibrium with the perfect crystal. A strongly bound one soon fills its sites, and then gains less. Another defect may carry more.", "easiest_direction_less_the_perfect_crystal_eV": {"r²SCAN": -1.88, "PBEsol": -2.01, "RPBE": -1.71}, "agreement": "The methods agree on the sign. In r²SCAN, PBEsol and RPBE that flux has a lower activation energy along the boundary. They span 0.30 eV, or 15% of the largest."}, "log10_rates": {"about": "The common logarithm of (kT/h) exp(−E/kT), per second, with that migration barrier as E. The prefactor is assumed, and entropies and correlation are left out, so it may be off by a few powers of ten. It's for a defect that is already there.", "at_100_C": {"easiest direction": {"r²SCAN": -18.3, "PBEsol": -18.7, "RPBE": -15.6, "spread": 3.1}, "perfect crystal": {"r²SCAN": -39.4, "PBEsol": -41.3, "RPBE": -34.8, "spread": 6.5}}, "at_400_C": {"easiest direction": {"r²SCAN": -4.1, "PBEsol": -4.4, "RPBE": -2.7, "spread": 1.7}, "perfect crystal": {"r²SCAN": -15.8, "PBEsol": -16.9, "RPBE": -13.3, "spread": 3.6}}}}, "structures": {"of": "the Ti vacancy, at the boundary, relaxed in r²SCAN", "cell_A": [[4.2322, 6.6917, 0.0], [-4.2322, 6.6917, 0.0], [0.0, 0.0, 26.7021]], "boundary_at_z_A": 13.35, "symbols": "N N N N N N N N Ti Ti Ti Ti Ti Ti Ti Ti N N N N N N N N N N N N N N N N N N N N N N N N N N N N N N N N N N N N N N N N N N N N N N N N N N N N N N N N N N N N N N N N N N N N Ti Ti Ti Ti Ti Ti Ti Ti Ti Ti Ti Ti Ti Ti Ti Ti Ti Ti Ti Ti Ti Ti Ti Ti Ti Ti Ti Ti Ti Ti Ti Ti Ti Ti Ti Ti Ti Ti Ti Ti Ti Ti Ti Ti Ti Ti Ti Ti Ti Ti Ti Ti Ti Ti Ti Ti Ti Ti Ti Ti Ti Ti Ti Ti Ti Ti Ti", "lowest_form_A": [[2.12, 6.31, 0.65], [0.0, 4.24, 1.18], [0.0, 0.9, 25.52], [2.12, 2.97, 26.06], [2.12, 13.0, 0.65], [0.0, 10.93, 1.18], [0.0, 7.59, 25.52], [2.12, 9.66, 26.06], [0.0, 6.26, 0.69], [2.12, 4.11, 1.06], [2.12, 0.76, 25.64], [0.0, 2.92, 26.01], [0.0, 12.96, 0.69], [2.12, 10.8, 1.06], [2.12, 7.46, 25.64], [0.0, 9.61, 26.01], [2.12, 2.36, 2.13], [0.0, 0.34, 2.59], [2.11, 5.03, 3.3], [0.0, 3.03, 4.04], [2.12, 1.01, 4.68], [0.0, 5.7, 5.35], [2.12, 3.71, 6.06], [0.0, 1.69, 6.7], [2.12, 6.38, 7.36], [0.0, 4.37, 8.05], [2.11, 2.38, 8.73], [0.0, 0.34, 9.3], [2.12, 5.07, 10.1], [0.0, 3.12, 10.77], [2.18, 1.02, 11.24], [0.0, 5.81, 12.16], [2.11, 3.68, 12.71], [2.11, 0.36, 13.96], [0.0, 2.42, 14.44], [2.11, 4.32, 15.44], [0.0, 6.35, 15.9], [2.11, 1.66, 16.61], [0.0, 3.66, 17.35], [2.12, 5.69, 17.98], [0.0, 1.0, 18.65], [2.12, 2.99, 19.36], [0.0, 5.01, 20.01], [2.12, 0.34, 20.65], [0.0, 2.33, 21.36], [2.12, 4.33, 22.03], [0.0, 6.36, 22.66], [2.12, 1.67, 23.4], [0.0, 3.67, 24.11], [2.12, 5.7, 24.58], [2.12, 9.06, 2.13], [0.0, 7.03, 2.59], [2.12, 11.72, 3.3], [0.0, 9.72, 4.04], [2.12, 7.7, 4.68], [0.0, 12.38, 5.32], [2.12, 10.4, 6.06], [0.0, 8.38, 6.7], [2.12, 13.07, 7.36], [0.0, 11.08, 8.06], [2.12, 9.07, 8.73], [0.0, 7.06, 9.33], [2.12, 11.76, 10.1], [0.0, 9.73, 10.77], [2.05, 7.71, 11.24], [0.0, 12.41, 12.24], [2.12, 10.37, 12.71], [2.12, 7.05, 13.96], [0.0, 9.11, 14.51], [2.12, 11.01, 15.44], [0.0, 13.04, 15.88], [2.12, 8.35, 16.61], [0.0, 10.35, 17.35], [2.12, 12.38, 17.98], [0.0, 7.69, 18.65], [2.12, 9.68, 19.36], [0.0, 11.7, 20.01], [2.12, 7.03, 20.65], [0.0, 9.02, 21.36], [2.12, 11.02, 22.03], [0.0, 13.05, 22.66], [2.12, 8.36, 23.4], [0.0, 10.36, 24.11], [2.12, 12.39, 24.58], [0.0, 2.4, 2.17], [2.12, 0.35, 2.58], [0.0, 5.04, 3.32], [2.11, 3.04, 4.07], [0.0, 0.98, 4.65], [2.12, 5.72, 5.38], [0.0, 3.69, 6.02], [2.11, 1.7, 6.71], [0.0, 6.39, 7.38], [2.11, 4.38, 8.05], [0.0, 2.38, 8.82], [2.01, 0.36, 9.35], [0.0, 5.11, 10.08], [2.1, 2.92, 10.8], [2.15, 5.94, 12.15], [0.0, 3.78, 12.63], [0.0, 0.34, 13.92], [2.09, 2.55, 14.39], [0.0, 4.3, 15.49], [2.12, 6.33, 15.87], [0.0, 1.65, 16.59], [2.12, 3.64, 17.38], [0.0, 5.72, 17.97], [2.11, 0.98, 18.68], [0.0, 3.01, 19.31], [2.12, 5.01, 20.01], [0.0, 0.32, 20.69], [2.12, 2.35, 21.33], [0.0, 4.3, 22.05], [2.12, 6.38, 22.63], [0.0, 1.67, 23.4], [2.12, 3.68, 24.12], [0.0, 5.73, 24.54], [-0.0, 9.09, 2.17], [2.11, 7.04, 2.58], [0.0, 11.73, 3.32], [2.12, 9.74, 4.07], [0.0, 7.67, 4.66], [2.11, 12.41, 5.38], [0.0, 10.37, 6.02], [2.12, 8.39, 6.71], [0.0, 13.05, 7.32], [2.12, 11.07, 8.05], [0.0, 9.1, 8.74], [2.23, 7.05, 9.35], [0.0, 11.79, 10.13], [2.14, 9.62, 10.8], [0.0, 7.66, 11.2], [2.08, 12.63, 12.15], [0.0, 10.38, 12.68], [0.0, 7.09, 14.0], [2.14, 9.24, 14.4], [-0.0, 10.98, 15.49], [2.11, 13.02, 15.87], [0.0, 8.34, 16.6], [2.12, 10.34, 17.38], [0.0, 12.41, 17.97], [2.12, 7.67, 18.68], [0.0, 9.7, 19.32], [2.12, 11.7, 20.01], [0.0, 7.01, 20.69], [2.12, 9.04, 21.33], [0.0, 10.99, 22.05], [2.12, 13.07, 22.63], [0.0, 8.36, 23.4], [2.12, 10.38, 24.12], [0.0, 12.43, 24.54]], "top_of_the_easiest_route_A": [[2.12, 6.31, 0.65], [0.0, 4.24, 1.18], [0.0, 0.9, 25.52], [2.12, 2.97, 26.06], [2.12, 13.0, 0.65], [0.0, 10.93, 1.18], [0.0, 7.59, 25.52], [2.12, 9.66, 26.06], [0.0, 6.26, 0.69], [2.12, 4.11, 1.06], [2.12, 0.76, 25.64], [0.0, 2.92, 26.01], [0.0, 12.96, 0.69], [2.12, 10.8, 1.06], [2.12, 7.46, 25.64], [0.0, 9.61, 26.01], [2.11, 2.38, 2.13], [-0.0, 0.36, 2.58], [2.11, 5.06, 3.31], [-0.01, 3.08, 4.04], [2.11, 1.06, 4.67], [-0.01, 5.75, 5.34], [2.11, 3.78, 6.05], [-0.01, 1.76, 6.68], [2.11, 6.45, 7.35], [-0.01, 4.46, 8.06], [2.1, 2.47, 8.71], [-0.01, 0.46, 9.33], [2.11, 5.17, 10.1], [-0.0, 3.18, 10.69], [2.08, 1.2, 11.3], [-0.03, 6.04, 12.17], [2.24, 3.78, 12.71], [2.14, 0.28, 14.01], [0.04, 2.23, 14.49], [2.12, 4.2, 15.43], [0.02, 6.24, 15.9], [2.13, 1.54, 16.68], [0.01, 3.56, 17.33], [2.12, 5.58, 17.99], [0.01, 0.91, 18.67], [2.12, 2.91, 19.37], [0.01, 4.93, 20.02], [2.12, 0.26, 20.68], [0.01, 2.27, 21.37], [2.12, 4.28, 22.04], [0.0, 6.31, 22.68], [2.12, 1.63, 23.42], [0.0, 3.64, 24.11], [2.12, 5.67, 24.6], [2.11, 9.08, 2.13], [-0.0, 7.05, 2.59], [2.11, 11.76, 3.31], [-0.01, 9.76, 4.04], [2.11, 7.75, 4.67], [-0.01, 12.44, 5.32], [2.11, 10.47, 6.05], [-0.01, 8.45, 6.68], [2.1, 13.16, 7.35], [-0.01, 11.17, 8.04], [2.1, 9.16, 8.69], [-0.0, 7.16, 9.35], [2.11, 11.89, 10.1], [-0.02, 9.88, 10.75], [2.09, 7.79, 11.24], [0.02, 12.59, 12.18], [2.13, 10.01, 12.69], [2.12, 6.96, 13.99], [-0.01, 9.03, 14.52], [2.15, 10.9, 15.43], [0.02, 12.91, 15.98], [2.13, 8.24, 16.64], [0.01, 10.26, 17.37], [2.13, 12.27, 18.0], [0.01, 7.6, 18.67], [2.13, 9.6, 19.36], [0.01, 11.62, 20.02], [2.12, 6.96, 20.67], [0.01, 8.96, 21.38], [2.12, 10.97, 22.04], [0.0, 13.0, 22.68], [2.12, 8.32, 23.42], [0.0, 10.34, 24.11], [2.12, 12.36, 24.6], [-0.0, 2.42, 2.17], [2.12, 0.37, 2.57], [-0.0, 5.07, 3.31], [2.11, 3.09, 4.07], [-0.01, 1.03, 4.66], [2.11, 5.78, 5.38], [-0.01, 3.76, 5.99], [2.11, 1.77, 6.71], [-0.0, 6.47, 7.41], [2.08, 4.46, 8.04], [-0.0, 2.47, 8.72], [2.02, 0.46, 9.33], [-0.02, 5.18, 10.17], [2.11, 3.15, 10.82], [-0.4, 1.72, 11.91], [2.04, 5.95, 12.2], [0.06, 0.15, 14.07], [2.11, 2.57, 14.21], [0.01, 4.13, 15.43], [2.11, 6.24, 15.9], [0.03, 1.52, 16.64], [2.14, 3.52, 17.38], [0.02, 5.62, 17.96], [2.12, 0.89, 18.71], [0.01, 2.93, 19.32], [2.12, 4.93, 20.02], [0.01, 0.25, 20.71], [2.12, 2.29, 21.35], [0.01, 4.25, 22.06], [2.12, 6.33, 22.65], [0.0, 1.63, 23.41], [2.12, 3.66, 24.12], [0.0, 5.71, 24.56], [-0.0, 9.11, 2.17], [2.11, 7.06, 2.58], [-0.0, 11.76, 3.32], [2.11, 9.78, 4.07], [-0.01, 7.72, 4.65], [2.1, 12.47, 5.38], [-0.01, 10.45, 6.01], [2.1, 8.46, 6.7], [-0.02, 13.13, 7.34], [2.13, 11.16, 8.03], [-0.02, 9.2, 8.71], [2.19, 7.13, 9.31], [-0.01, 11.89, 10.15], [2.07, 9.88, 10.7], [0.04, 7.86, 11.16], [2.16, 12.88, 12.12], [0.08, 10.54, 12.69], [-0.0, 7.05, 14.02], [2.15, 9.14, 14.37], [0.02, 10.87, 15.48], [2.16, 12.92, 15.92], [0.0, 8.24, 16.66], [2.12, 10.22, 17.37], [0.01, 12.3, 17.99], [2.13, 7.58, 18.7], [0.01, 9.61, 19.34], [2.13, 11.62, 20.02], [0.01, 6.94, 20.7], [2.13, 8.98, 21.35], [0.01, 10.94, 22.06], [2.12, 13.02, 22.65], [0.0, 8.32, 23.41], [2.12, 10.36, 24.12], [0.0, 12.4, 24.56]]}, "run_times": ["search for forms and paths on the learned potential PET-MAD (151 atoms): 694 s on 16 vCPUs (Intel Xeon).", "r²SCAN relaxations of forms, paths and saddles in the DFT code, 10 runs (127 to 151 atoms): 234 to 1,573 s each on 8 vCPUs (AMD EPYC).", "search for forms and paths on the learned potential PET-MAD, 6 runs (127 to 151 atoms): 2 to 133 s each on 8 vCPUs (AMD EPYC, Intel Xeon).", "r²SCAN single point, with a search for lower electronic states, in the DFT code, 16 runs (127 to 152 atoms): 272 to 1,012 s each on 16 vCPUs (AMD EPYC).", "PBEsol stresses of the perfect crystal, for its lattice, in the DFT code (2 atoms): 5 s on 16 vCPUs (AMD EPYC).", "PBEsol single point, with a search for lower electronic states, in the DFT code, 5 runs (127 to 151 atoms): 18 to 25 s each on one H200.", "RPBE stresses of the perfect crystal, for its lattice, in the DFT code (2 atoms): 5 s on 16 vCPUs (AMD EPYC).", "RPBE single point, with a search for lower electronic states, in the DFT code (151 atoms): 34 s on one H100.", "RPBE single point, with a search for lower electronic states, in the DFT code, 4 runs (127 to 151 atoms): 20 to 28 s each on one H200.", "PBEsol single point, with a search for lower electronic states, in the DFT code, 2 runs (128 to 152 atoms): 151 to 347 s each on 16 vCPUs (AMD EPYC).", "RPBE single point, with a search for lower electronic states, in the DFT code, 2 runs (128 to 152 atoms): 141 to 306 s each on 16 vCPUs (AMD EPYC)."]}